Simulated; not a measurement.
{"series": "Wet etching by water, helped by HF, with 3 further water molecules: Si(SiH₃)–SiH₃, with H or OH on the centre", "what_changes": "the number of OH groups on the centre", "about": "These values are gathered from the members' own records, and the series may have further members that aren't given here. A pair of members is compared in the methods that have both. The methods disagree on it if two put it in opposite orders, each by more than any stated margin, and it's otherwise too close to tell if one is within that margin. Signs are counted likewise. A percentage is null where the mean size is within the margin. Agreement between methods doesn't show that they're right.", "quantities": [{"quantity": "the free-energy barrier at 25 °C, in kJ/mol, as the largest rise from the separate reactants, their complex or an intermediate", "methods_and_checks": ["Each cluster is a free molecule, whose name gives the bond that breaks after a dash, or as atoms 1 and 2 of its SMILES, and one step's rate isn't a film's etch rate. The functionals' values are def2-TZVPD single points by PySCF 2.15.1, in SMD water unless another continuum is named, on B3LYP-D4's structures, which a learned potential proposed, and with B3LYP-D4's vibrations. Any CCSD(T) is Psi4 1.11's DLPNO, with MP2's correction to the basis limit and ωB97M-V's solvation. The separate reactants are the cluster alone, and the etchant with its waters, each at 1 mol/L but for water, which is pure. Every method's barrier is along the path whose top is the lowest found by ωB97M-V, though it may start from a minimum beside that path, and every method's highest free energy is on that same path, which needn't be the lowest by the other methods. These calculations missed their check against measurements. ωB97M-V's barriers are 13 kJ/mol (17%) off on average for molecules in water, and order 49 of 53 clearly different pairs rightly, but its differences are about as far off as the measured ones are large. Against films' etch rates it's 27 kJ/mol (30%) off for Si, Ge and their compounds, and 44 (54%) too low for metals' oxides. It orders only 24 of 35 clear pairs of films rightly, and wrongly makes nitride faster than silica in dilute HF, and Ge slower than Si in H₂O₂.", "Water's own path also runs in such a bath, so a barrier above water's doesn't mean that this etchant slows the step."], "members": [{"member": "SiH₂(SiH₃)–SiH₃", "note": "Direct.", "ωB97M-V": 139.7, "PBE0-D3(BJ)": 142.7, "r²SCAN-D4": 137.7, "LC-ωPBE-D3(BJ)": 150.5, "CCSD(T)": 155.4, "ωB97M-V in C-PCM": 147.2}, {"member": "Si(SiH₃)(OH)₂–SiH₃", "note": "Direct.", "ωB97M-V": 99.2, "PBE0-D3(BJ)": 95.5, "r²SCAN-D4": 90.5, "LC-ωPBE-D3(BJ)": 113.3, "CCSD(T)": 112.9, "ωB97M-V in C-PCM": 112.5}], "agreement": {"margin": 4.0, "all methods": {"on_each_member's_sign": {"agree": 2, "disagree": 0}, "on_each_pair's_order": {"agree": 1, "disagree": 0}}, "PBE0-D3(BJ) against ωB97M-V": {"on_each_member's_sign": {"agree": 2, "disagree": 0}, "on_each_pair's_order": {"agree": 1, "disagree": 0}, "mean_difference": -0.35, "mean_absolute_difference_as_percent_of_the_mean_size": 2.8, "mean_absolute_difference_in_changes_between_members_as_percent_of_their_mean_size": 16.5}, "r²SCAN-D4 against ωB97M-V": {"on_each_member's_sign": {"agree": 2, "disagree": 0}, "on_each_pair's_order": {"agree": 1, "disagree": 0}, "mean_difference": -5.35, "mean_absolute_difference_as_percent_of_the_mean_size": 4.5, "mean_absolute_difference_in_changes_between_members_as_percent_of_their_mean_size": 16.5}, "LC-ωPBE-D3(BJ) against ωB97M-V": {"on_each_member's_sign": {"agree": 2, "disagree": 0}, "on_each_pair's_order": {"agree": 1, "disagree": 0}, "mean_difference": 12.5, "mean_absolute_difference_as_percent_of_the_mean_size": 10.4, "mean_absolute_difference_in_changes_between_members_as_percent_of_their_mean_size": 8.1}, "CCSD(T) against ωB97M-V": {"on_each_member's_sign": {"agree": 2, "disagree": 0}, "on_each_pair's_order": {"agree": 1, "disagree": 0}, "mean_difference": 14.7, "mean_absolute_difference_as_percent_of_the_mean_size": 12.3, "mean_absolute_difference_in_changes_between_members_as_percent_of_their_mean_size": 4.9}, "ωB97M-V in C-PCM against ωB97M-V": {"on_each_member's_sign": {"agree": 2, "disagree": 0}, "on_each_pair's_order": {"agree": 1, "disagree": 0}, "mean_difference": 10.4, "mean_absolute_difference_as_percent_of_the_mean_size": 8.7, "mean_absolute_difference_in_changes_between_members_as_percent_of_their_mean_size": 14.3}}}, {"quantity": "the path's highest free energy above the separate reactants at 25 °C, in kJ/mol", "methods_and_checks": ["Each cluster is a free molecule, whose name gives the bond that breaks after a dash, or as atoms 1 and 2 of its SMILES, and one step's rate isn't a film's etch rate. The functionals' values are def2-TZVPD single points by PySCF 2.15.1, in SMD water unless another continuum is named, on B3LYP-D4's structures, which a learned potential proposed, and with B3LYP-D4's vibrations. Any CCSD(T) is Psi4 1.11's DLPNO, with MP2's correction to the basis limit and ωB97M-V's solvation. The separate reactants are the cluster alone, and the etchant with its waters, each at 1 mol/L but for water, which is pure. Every method's barrier is along the path whose top is the lowest found by ωB97M-V, though it may start from a minimum beside that path, and every method's highest free energy is on that same path, which needn't be the lowest by the other methods. These calculations missed their check against measurements. ωB97M-V's barriers are 13 kJ/mol (17%) off on average for molecules in water, and order 49 of 53 clearly different pairs rightly, but its differences are about as far off as the measured ones are large. Against films' etch rates it's 27 kJ/mol (30%) off for Si, Ge and their compounds, and 44 (54%) too low for metals' oxides. It orders only 24 of 35 clear pairs of films rightly, and wrongly makes nitride faster than silica in dilute HF, and Ge slower than Si in H₂O₂.", "Water's own path also runs in such a bath, so a barrier above water's doesn't mean that this etchant slows the step."], "members": [{"member": "SiH₂(SiH₃)–SiH₃", "ωB97M-V": 139.7, "PBE0-D3(BJ)": 142.7, "r²SCAN-D4": 137.7, "LC-ωPBE-D3(BJ)": 150.5, "CCSD(T)": 155.4, "ωB97M-V in C-PCM": 147.2}, {"member": "Si(SiH₃)(OH)₂–SiH₃", "ωB97M-V": 99.2, "PBE0-D3(BJ)": 95.5, "r²SCAN-D4": 90.5, "LC-ωPBE-D3(BJ)": 113.3, "CCSD(T)": 112.9, "ωB97M-V in C-PCM": 112.5}], "agreement": {"margin": 4.0, "all methods": {"on_each_member's_sign": {"agree": 2, "disagree": 0}, "on_each_pair's_order": {"agree": 1, "disagree": 0}}, "PBE0-D3(BJ) against ωB97M-V": {"on_each_member's_sign": {"agree": 2, "disagree": 0}, "on_each_pair's_order": {"agree": 1, "disagree": 0}, "mean_difference": -0.35, "mean_absolute_difference_as_percent_of_the_mean_size": 2.8, "mean_absolute_difference_in_changes_between_members_as_percent_of_their_mean_size": 16.5}, "r²SCAN-D4 against ωB97M-V": {"on_each_member's_sign": {"agree": 2, "disagree": 0}, "on_each_pair's_order": {"agree": 1, "disagree": 0}, "mean_difference": -5.35, "mean_absolute_difference_as_percent_of_the_mean_size": 4.5, "mean_absolute_difference_in_changes_between_members_as_percent_of_their_mean_size": 16.5}, "LC-ωPBE-D3(BJ) against ωB97M-V": {"on_each_member's_sign": {"agree": 2, "disagree": 0}, "on_each_pair's_order": {"agree": 1, "disagree": 0}, "mean_difference": 12.5, "mean_absolute_difference_as_percent_of_the_mean_size": 10.4, "mean_absolute_difference_in_changes_between_members_as_percent_of_their_mean_size": 8.1}, "CCSD(T) against ωB97M-V": {"on_each_member's_sign": {"agree": 2, "disagree": 0}, "on_each_pair's_order": {"agree": 1, "disagree": 0}, "mean_difference": 14.7, "mean_absolute_difference_as_percent_of_the_mean_size": 12.3, "mean_absolute_difference_in_changes_between_members_as_percent_of_their_mean_size": 4.9}, "ωB97M-V in C-PCM against ωB97M-V": {"on_each_member's_sign": {"agree": 2, "disagree": 0}, "on_each_pair's_order": {"agree": 1, "disagree": 0}, "mean_difference": 10.4, "mean_absolute_difference_as_percent_of_the_mean_size": 8.7, "mean_absolute_difference_in_changes_between_members_as_percent_of_their_mean_size": 14.3}}}]}